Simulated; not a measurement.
{"formula": "Li2Pd3Ge", "space_group": "P-3m1", "property": "orbital make-up of the electronic states", "method": {"name": "r²SCAN, with Löwdin's projections of the states", "program": "our DFT code", "known_error": "In our tests on 61 crystals, our DFT code and VASP agreed within 0.05 eV on a centre and 1 point on a share nine times in ten, but another choice of orbitals often changes a share by 10 to 60% of itself, and typically moves a centre by 0.1 eV, or by 0.3 for an early metal's d and 0.7 for a metal's p."}, "notes": ["Our DFT code projects the states on free atoms' orbitals, made orthogonal by Löwdin's method, and our own script averages over energy, so counts and shares are approximate.", "A shell's centre is the mean energy of the middle 80% of its filled states, over all its element's atoms, and its marks are the means around their 10% and 90% points. Its count includes its share of the bonds, so a formally empty shell has one too.", "Energies are from the Fermi level, and states are counted down to −12 eV, or −17 for Ge 4s and Ge 4p. A shell may have gaps between its marks, so its centre is a mean and needn't be a level. Weight in a distant band can pull a mark far out, and the centre too.", "Densities of states are of both spins, and are converged to about 5%, except beside narrow peaks and in dips. Those at the Fermi level are averaged over about 0.1 eV, so beside a steep edge they take in its tail.", "The rest of the states lies in shells that aren't named, such as most elements' outer s, or in no orbital, as between the atoms. Most metals' empty p shells aren't projected on, so their neighbours' counts and shares take in part of that weight."], "caution": "The crystal's structure or ground state is in some doubt; see the notes after the results.", "structure": {"cell": {"a": 4.257, "c": 5.119}, "sites": [["Li", "2d", "1/3", "2/3", 0.1577], ["Pd", "1a", 0, 0, 0], ["Pd", "2d", "1/3", "2/3", 0.6587], ["Ge", "1b", 0, 0, 0.5]], "relaxed_in": "r²SCAN", "starting_structure": "a guess, made by putting other elements into another crystal's structure, and relaxing or resizing it with learned potentials"}, "values": {"filled_shells": {"Pd 4d": {"electrons_per_atom": 9.4, "centre_eV": -3.32, "lower_mark_eV": -4.9, "upper_mark_eV": -2.0}, "Ge 4s": {"electrons_per_atom": 1.4, "centre_eV": -9.57, "lower_mark_eV": -10.6, "upper_mark_eV": -3.1}, "Ge 4p": {"electrons_per_atom": 3.0, "centre_eV": -4.08, "lower_mark_eV": -5.9, "upper_mark_eV": -0.6}}, "states_at_the_fermi_level_per_eV_per_atom": 0.54, "mean_states_per_eV_per_atom_in_ranges_from_the_fermi_level": {"−1.5 to 0 eV": 0.28, "−0.3 to 0 eV": 0.39, "0 to 0.3 eV": 0.38, "0 to 1.5 eV": 0.31}, "shares_at_the_fermi_level_percent": {"Pd 4d": 47, "Ge 4p": 27, "Ge 4s": 2, "the rest": 23}, "states_at_the_fermi_level_per_eV_per_atom_of_its_element": {"Pd 4d": 0.5, "Ge 4s": 0.074, "Ge 4p": 0.88}}, "ground_state": {"method": "r²SCAN", "program": "our DFT code", "energy_above_hull_meV_per_atom": 0, "magnetic_order": "none"}, "notes_on_the_results": {"notes": ["Within 1.5 eV of the Fermi level the density of states, per eV and atom and averaged over about 0.1 eV, is highest (0.54) at the Fermi level. It stays above half of that from −0.23 to +1.43 eV. Within 1.5 eV of the Fermi level it is lowest (0.16) at −0.60 eV.", "The remaining notes are on the crystal's structure and ground state.", "Learned potentials relaxed some other structures of this formula and put them higher, and DFT didn't calculate them, so one may still be lower."]}, "run_times": {"this_property": ["Our DFT code, r²SCAN single point with density of states (6 atoms, 700 k-points, 4,212-point k-mesh for the density of states): 6 s on 16 vCPUs (AMD EPYC)."]}}